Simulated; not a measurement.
{"reaction": "Rh(Me-amd)(CO)2 + H2O → RhH(Me-amd)(OH)(CO)2", "what": "Oxidative addition in the gas: the metal inserts into the O–H bond of H2O.", "abbreviations": {"Me-amd": "N,N'-dimethylacetamidinate, C4H9N2"}, "about": "One reaction of two uncharged molecules in the gas. The first is a precursor for atomic layer or chemical vapour deposition, a fragment of one or the product of its earlier exchanges, and the other a co-reactant, etchant, by-product or radical that it may meet. Such reactions run where doses overlap, and are only analogues of those on a surface. The reaction was listed by rule, so the same pair may react faster in another way, and its molecules may never have been made. Each is taken as a monomer, though some, such as BH3 and many of Al's, dimerise. Formulas show which atoms are joined, and no multiple bonds.", "method": {"program": "PySCF 2.15.1, in Gaussian basis sets with density fitting. Elements beyond Kr have scalar-relativistic core potentials, and lighter ones no relativity.", "search": "The learned potential OrbMol-v2 searched each molecule's shapes, conformers and spins. It sought the path from random guesses with the bonds half made, and by drawing the free molecules together, and followed each saddle down on both sides. Isomers of one complex are taken to interconvert freely.", "structures": "The lowest few forms of each molecule and the lowest path's saddles were relaxed in ωB97X-D3(BJ), in def2-TZVP with def2-SVP on C and H. So were that path's intermediates, and the reactants' complex and the deepest one where the potential binds them by over 34 kJ/mol, in one whole spin. That functional also gave the harmonic vibrations (by finite differences), the dipoles, the Mayer bond orders and the Hirshfeld charges, whose free atoms are spherical, spin-restricted Hartree–Fock ones.", "energies": "Single points on those structures in def2-TZVPD, with no counterpoise correction. ωB97M-V is the main method, and each molecule has the spin that is lowest in it. Open shells are unrestricted, and so is a singlet saddle, pair's complex or molecule with a partly filled d shell, where ωB97X-D3(BJ) finds that lower. Those states were tested for stability only in that functional, from which the others start. The d⁰ molecules of Cr, Ru and Os were tested too, unless a doubt says otherwise, but are taken as open shells only where all four functionals prefer that by 8 kJ/mol or more, since exact exchange favours it. Other singlet molecules are restricted and untested. r²SCAN has no exact exchange, and usually puts barriers too low. Spin–orbit coupling is left out, but for the levels of free O, OH and halogen atoms, which are from separate first-order PBE0 runs in our DFT code.", "thermal_terms": "Ideal gases at 1 bar, of rigid rotors with unscaled harmonic vibrations, each in one conformer. The entropy of modes under about 100 cm⁻¹ is damped by Grimme's formula. All the methods share these terms.", "rates": "Transition-state theory from the free reactants over each saddle, with Eckart's tunnelling. That is in series with their meeting, as hard spheres 5 Å across, and with the products' parting, by detailed balance with such a meeting (or for a single product, with its falling apart at kT/h). They're forward rates, in the limit of high pressure, with any complex in a steady state. An error of 10 kJ/mol changes one eightfold at 300 °C. The shared entropies' error can be tenfold too, and isn't in the spread."}, "known_errors": ["Against measurements on small molecules, ωB97M-V missed three of our five marks. Its reaction enthalpies are off by 7 kJ/mol on average (8%) in 27 cases with no transition metal, which passed, and by 20 (24%) in 14 with one, which missed. Its 16 rates of abstraction are off threefold on average, which passed. Its 12 other rates are off twentyfold, and their changes between like cases by 106%, which missed. The worst are its only two of transition metals: Ti(NMe2)4 with NH3 is ten million times too slow, for no known reason, and Fe(CO)4 with H2, which changes spin, 20,000 times too fast. Its 20 activation energies are off by 7 kJ/mol (42%), which missed. In that order CCSD(T), which lacks that Ti case, is off by 6%, 16%, elevenfold, eightfold and 21%. Four more cases have no calculated rate. Nearly all the rates are of silanes and germanes, and none is of Mo, W, Ru, Rh or Ir, nor of an exchange between centres, a silylation, an addition to an oxo or a transfer of O.", "In 47 random cases with a rate, most of them small, a separate search from other random starts gave one over ten times higher in 1 (2%), by 300,000 times, and over ten times lower in 2.", "DFT refines only the potential's lowest saddle for a stage, unless that fails. "], "molecules": {"Rh(Me-amd)(CO)2": {"spin": "singlet", "charges_e": ["Rh +0.22"], "dipole_D": 3.68, "symmetry_number": 1}, "H2O": {"spin": "singlet", "reacting_bonds": ["O–H 0.96 Å, order 1.00"], "dipole_D": 2.05, "symmetry_number": 2}, "RhH(Me-amd)(OH)(CO)2": {"spin": "singlet", "reacting_bonds": ["Rh–O 2.00 Å, order 0.83", "Rh–H 1.56 Å, order 0.87"], "charges_e": ["Rh +0.42"], "dipole_D": 1.3, "symmetry_number": 1}}, "the_parted_bond_in_the_product": "O–H 2.57 Å, order 0.00", "reaction_enthalpy_at_298_K_kJ_mol": {"ωB97M-V": 89.6, "PW6B95-D3(BJ)": 100.6, "PBE0-D3(BJ)": 97.3, "r²SCAN-D4": 66.6, "range": "34.0 kJ/mol, 38% of their mean size", "signs": "agree"}, "of_which_zero_point_kJ_mol": 3.8, "reaction_entropy_at_298_K_J_mol_K": -153.8, "ωB97M-V_reaction_free_energy_at_1_bar_kJ_mol": {"100 °C": 146.9, "200 °C": 162.1, "300 °C": 177.0, "400 °C": 191.7}, "paths": [{"whole_spin": "singlet", "tries": 264, "path": "The lowest found. A lower one may exist.", "stages": [{"saddle_between": "the reactants' complex and the product, by descents on the potential, whose saddle is like this one", "imaginary_mode_cm-1": "1223i", "enthalpy_over_the_free_reactants_at_298_K_kJ_mol": {"ωB97M-V": 176.7, "PW6B95-D3(BJ)": 181.0, "PBE0-D3(BJ)": 173.8, "r²SCAN-D4": 144.7, "range": "36.3 kJ/mol, 21% of their mean size", "signs": "agree"}, "of_which_zero_point_kJ_mol": -2.2, "entropy_at_298_K_J_mol_K": -147.5, "parting": ["O–H 1.47 Å, order 0.31"], "forming": ["Rh–O 2.05 Å, order 0.61", "Rh–H 1.57 Å, order 0.65"], "charge_on_the_first_reactants_atoms_e": 0.19, "structure_Å": "Rh 0.00 0.00 0.00; C 2.41 0.79 2.71; H 3.25 0.66 2.01; H 2.48 1.82 3.10; H 2.57 0.09 3.55; N 1.17 0.55 2.00; C 0.00 0.65 2.57; C -0.25 0.93 4.03; H 0.67 1.21 4.56; H -0.68 0.04 4.52; H -0.98 1.75 4.15; N -1.02 0.48 1.71; C -2.36 0.13 2.14; H -2.45 -0.91 2.51; H -2.73 0.81 2.93; H -3.05 0.24 1.28; C -0.14 -1.83 0.45; O -0.31 -2.91 0.75; C 1.00 -0.30 -1.60; O 1.58 -0.47 -2.56; O -0.48 1.87 -0.68; H -1.13 0.57 -0.93; H -0.93 2.23 0.10"}]}], "rates": {"°C": [100, 200, 300, 400], "log10_rate_constant_cm3_per_molecule_and_s": {"ωB97M-V": [-38.4, -33.2, -29.7, -27.2], "PW6B95-D3(BJ)": [-39.0, -33.7, -30.1, -27.6], "PBE0-D3(BJ)": [-38.0, -32.9, -29.5, -27.0], "r²SCAN-D4": [-33.9, -29.6, -26.8, -24.8], "range": [5.1, 4.1, 3.3, 2.8]}, "ωB97M-V_log10_chance_per_collision": [-29.1, -24.0, -20.5, -18.1], "ωB97M-V_limited_at_300_°C_by": "a saddle", "ωB97M-V_tunnelling_factor_at_the_highest_saddle": [3.1, 1.9, 1.5, 1.4]}, "doubts": ["A single product has to lose its energy in collisions, so at a reactor's low pressure the rate can be far lower, or the product may fall apart in another way.", "Some of these results are doubtful; see the notes after them."], "notes_on_the_results": {"doubts": ["In ωB97X-D3(BJ) RhH(Me-amd)(OH)(CO)2 has a singlet form at least 66 kJ/mol lower, in which a new N–C bond has formed, so it may not last."]}, "run_times": ["search over shapes, conformers and spins, with the learned potential OrbMol-v2, 3 runs (3 to 23 atoms): 13 to 305 s each on 4 vCPUs (AMD EPYC, Intel Xeon).", "ωB97X-D3(BJ) relaxations and vibrations, and single points in four functionals, in PySCF, 2 runs (20 to 23 atoms): 1,319 to 4,052 s each on 16 vCPUs (AMD EPYC).", "ωB97X-D3(BJ) relaxations and vibrations, and single points in four functionals, in PySCF (3 atoms): 18 s on 4 vCPUs (AMD EPYC).", "search for a reaction's path, with the learned potential OrbMol-v2, 3 runs (23 atoms): 596 to 1,309 s each on 16 vCPUs (AMD EPYC, Intel Xeon).", "ωB97X-D3(BJ) saddle search and vibrations, and single points in four functionals, in PySCF (23 atoms): 1,722 s on 16 vCPUs (Intel Xeon)."]}